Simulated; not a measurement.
{"formula": "BaAuIn2Si", "space_group": "I4mm", "property": "orbital make-up of the electronic states", "method": {"name": "r²SCAN, with Löwdin's projections of the states", "program": "our DFT code", "known_error": "In our tests on 61 crystals, our DFT code and VASP agreed within 0.05 eV on a centre and 1 point on a share nine times in ten, but another choice of orbitals often changes a share by 10 to 60% of itself, and typically moves a centre by 0.1 eV, or by 0.3 for an early metal's d and 0.7 for a metal's p."}, "notes": ["Our DFT code projects the states on free atoms' orbitals, made orthogonal by Löwdin's method, and our own script averages over energy, so counts and shares are approximate.", "A shell's centre is the mean energy of the middle 80% of its filled states, over all its element's atoms, and its marks are the means around their 10% and 90% points. Its count includes its share of the bonds, so a formally empty shell has one too.", "Energies are from the Fermi level, and states are counted down to −12 eV, or −17 for Ba 5p, In 5s, In 5p and Si 3p. A shell may have gaps between its marks, so its centre is a mean and needn't be a level. Weight in a distant band can pull a mark far out, and the centre too.", "Densities of states are of both spins, and are converged to about 5%, except beside narrow peaks and in dips. Those at the Fermi level are averaged over about 0.1 eV, so beside a steep edge they take in its tail.", "The rest of the states lies in shells that aren't named, such as most elements' outer s, or in no orbital, as between the atoms. Most metals' empty p shells aren't projected on, so their neighbours' counts and shares take in part of that weight.", "The empty d shell of Ba is projected on for the shares, and not for the counts.", "The d shell of Ba is wide enough to take in part of the neighbours' states, so its weight at the Fermi level can be too high.", "These states are calculated without spin–orbit coupling, which would split Au 5d, Ba 5p and In 5p."], "structure": {"cell": {"a": 4.675, "c": 11.548}, "sites": [["Ba", "2a", 0, 0, 0], ["Au", "2a", 0, 0, 0.3857], ["In", "4b", 0, 0.5, 0.2462], ["Si", "2a", 0, 0, 0.599]], "relaxed_in": "r²SCAN", "starting_structure": "a guess, made by putting other elements into another crystal's structure, and relaxing or resizing it with learned potentials"}, "values": {"filled_shells": {"Ba 5p": {"electrons_per_atom": 6.0, "centre_eV": -13.74, "lower_mark_eV": -13.9, "upper_mark_eV": -12.9}, "Au 5d": {"electrons_per_atom": 9.6, "centre_eV": -5.03, "lower_mark_eV": -6.0, "upper_mark_eV": -4.0}, "In 5s": {"electrons_per_atom": 1.3, "centre_eV": -5.35, "lower_mark_eV": -8.9, "upper_mark_eV": -1.1}, "In 5p": {"electrons_per_atom": 2.2, "centre_eV": -3.38, "lower_mark_eV": -8.7, "upper_mark_eV": -0.6}, "Si 3p": {"electrons_per_atom": 3.2, "centre_eV": -2.86, "lower_mark_eV": -6.7, "upper_mark_eV": -0.7}}, "states_at_the_fermi_level_per_eV_per_atom": 0.31, "mean_states_per_eV_per_atom_in_ranges_from_the_fermi_level": {"−1.5 to 0 eV": 0.4, "−0.3 to 0 eV": 0.37, "0 to 0.3 eV": 0.29, "0 to 1.5 eV": 0.35}, "shares_at_the_fermi_level_percent": {"In 5p": 36, "Ba 5d": 23, "Si 3p": 18, "In 5s": 10, "Au 5d": 4, "the rest": 9}, "states_at_the_fermi_level_per_eV_per_atom_of_its_element": {"Ba 5d": 0.34, "Au 5d": 0.064, "In 5s": 0.079, "In 5p": 0.28, "Si 3p": 0.27}}, "ground_state": {"method": "r²SCAN", "program": "our DFT code", "energy_above_hull_meV_per_atom": 20, "magnetic_order": "none"}, "notes_on_the_results": {"notes": ["Within 1.5 eV of the Fermi level the density of states, per eV and atom and averaged over about 0.1 eV, is highest (0.57) at +1.25 eV. Within 1.5 eV of the Fermi level it is lowest (0.19) at +0.75 eV."]}, "run_times": {"this_property": ["Our DFT code, r²SCAN single point with density of states, 2 runs (5 atoms, 8×8×8 k-mesh, 15×15×15 k-mesh for the density of states): 48 to 49 s each on 4 vCPUs (AMD EPYC).", "Of these, the runs added for the analysis of the shells (methods run: r²SCAN) used 3.2 vCPU-minutes.", "Of these, the runs added for the analysis of the Fermi level (methods run: r²SCAN) used 3.3 vCPU-minutes.", "A calculation may also rest on runs that weren't added for it."]}}